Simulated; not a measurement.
{"series": "The slip by 1/3[1 -1 0 0] on (0 0 0 1), in the glide set in wurtzite ZnO, by normal strain", "what_changes": "the normal strain", "about": "These values are gathered from the members' own records, and the series may have further members that aren't given here. A pair of members is compared in the methods that have both. The methods disagree on it if two put it in opposite orders, each by more than any stated margin, and it's otherwise too close to tell if one is within that margin. Signs are counted likewise. A percentage is null where the mean size is within the margin. Agreement between methods doesn't show that they're right.", "quantities": [{"quantity": "the highest energy on the straight path, in mJ/m²", "methods_and_checks": [{"for": ["−3% of normal strain", "+3% of normal strain"], "about": "r²SCAN relaxed a member in the DFT code, with plane waves and PAW, and any other functional is a single point on that structure, scaled to its own volume but for HSE06 and TASK. The strain lies along the normal, with the plane's lattice held. Every functional's energy is at r²SCAN's constant normal stress, and counts the work done against that, which is most of the strain's effect, so their agreement on it says little. The energy of slip hasn't been checked against measurements. The effect of strain or of carriers hasn't been checked against measurements."}, {"for": ["none"], "about": "r²SCAN relaxed a member in the DFT code, with plane waves and PAW, and any other functional is a single point on that structure, scaled to its own volume but for HSE06 and TASK. The energy of slip hasn't been checked against measurements."}], "members": [{"member": "−3% of normal strain", "r2SCAN": 1193.0, "HSE06": 1196.0, "PBEsol": 1129.0, "LDA": 1239.0}, {"member": "none", "r2SCAN": 1014.0, "HSE06": 1020.0, "PBEsol": 953.0, "LDA": 1062.0}, {"member": "+3% of normal strain", "r2SCAN": 862.0, "HSE06": 871.0, "PBEsol": 804.0, "LDA": 909.0}], "agreement": {"margin": 5.0, "all methods": {"on_each_member's_sign": {"agree": 3, "disagree": 0}, "on_each_pair's_order": {"agree": 3, "disagree": 0}}, "HSE06 against r2SCAN": {"on_each_member's_sign": {"agree": 3, "disagree": 0}, "on_each_pair's_order": {"agree": 3, "disagree": 0}, "mean_difference": 6.0, "mean_absolute_difference_as_percent_of_the_mean_size": 0.6, "mean_absolute_difference_in_changes_between_members_as_percent_of_their_mean_size": 1.8}, "PBEsol against r2SCAN": {"on_each_member's_sign": {"agree": 3, "disagree": 0}, "on_each_pair's_order": {"agree": 3, "disagree": 0}, "mean_difference": -61.0, "mean_absolute_difference_as_percent_of_the_mean_size": 6.0, "mean_absolute_difference_in_changes_between_members_as_percent_of_their_mean_size": 1.8}, "LDA against r2SCAN": {"on_each_member's_sign": {"agree": 3, "disagree": 0}, "on_each_pair's_order": {"agree": 3, "disagree": 0}, "mean_difference": 47.0, "mean_absolute_difference_as_percent_of_the_mean_size": 4.6, "mean_absolute_difference_in_changes_between_members_as_percent_of_their_mean_size": 0.6}}}]}